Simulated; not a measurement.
{"reaction": "IrCl(CO)3 + CH3OH → IrH(CH3O)Cl(CO)3", "what": "Oxidative addition in the gas: the metal inserts into the O–H bond of CH3OH.", "about": "One reaction of two uncharged molecules in the gas. The first is a precursor for atomic layer or chemical vapour deposition, a fragment of one or the product of its earlier exchanges, and the other a co-reactant, etchant, by-product or radical that it may meet. Such reactions run where doses overlap, and are only analogues of those on a surface. The reaction was listed by rule, so the same pair may react faster in another way, and its molecules may never have been made. Each is taken as a monomer, though some, such as BH3 and many of Al's, dimerise. Formulas show which atoms are joined, and no multiple bonds.", "method": {"program": "PySCF 2.15.1, in Gaussian basis sets with density fitting. Elements beyond Kr have scalar-relativistic core potentials, and lighter ones no relativity.", "search": "The learned potential OrbMol-v2 searched each molecule's shapes, conformers and spins. It sought the path from random guesses with the bonds half made, and by drawing the free molecules together, and followed each saddle down on both sides. Isomers of one complex are taken to interconvert freely.", "structures": "The lowest few forms of each molecule and the lowest path's saddles were relaxed in ωB97X-D3(BJ), in def2-TZVP with def2-SVP on C and H. So were that path's intermediates, and the reactants' complex and the deepest one where the potential binds them by over 34 kJ/mol, in one whole spin. That functional also gave the harmonic vibrations (by finite differences), the dipoles, the Mayer bond orders and the Hirshfeld charges, whose free atoms are spherical, spin-restricted Hartree–Fock ones.", "energies": "Single points on those structures in def2-TZVPD, with no counterpoise correction. ωB97M-V is the main method, and each molecule has the spin that is lowest in it. Open shells are unrestricted, and so is a singlet saddle, pair's complex or molecule with a partly filled d shell, where ωB97X-D3(BJ) finds that lower. Those states were tested for stability only in that functional, from which the others start. The d⁰ molecules of Cr, Ru and Os were tested too, unless a doubt says otherwise, but are taken as open shells only where all four functionals prefer that by 8 kJ/mol or more, since exact exchange favours it. Other singlet molecules are restricted and untested. r²SCAN has no exact exchange, and usually puts barriers too low. Spin–orbit coupling is left out, but for the levels of free O, OH and halogen atoms, which are from separate first-order PBE0 runs in our DFT code.", "CCSD(T)": "On restricted Hartree–Fock orbitals with a frozen core, in def2-TZVPP, plus MP2's change on going to def2-QZVPP. It isn't extrapolated to a complete basis. Transition metals' outer s and p shells, and the d shells of Ga to Br and In to I, are correlated in these valence bases with no counterpoise correction, which overbinds their saddles and complexes (by up to 26 kJ/mol, or 39%, in a few tests in MP2).", "thermal_terms": "Ideal gases at 1 bar, of rigid rotors with unscaled harmonic vibrations, each in one conformer. The entropy of modes under about 100 cm⁻¹ is damped by Grimme's formula. All the methods share these terms.", "rates": "Transition-state theory from the free reactants over each saddle, with Eckart's tunnelling. That is in series with their meeting, as hard spheres 5 Å across, and with the products' parting, by detailed balance with such a meeting (or for a single product, with its falling apart at kT/h). They're forward rates, in the limit of high pressure, with any complex in a steady state. An error of 10 kJ/mol changes one eightfold at 300 °C. The shared entropies' error can be tenfold too, and isn't in the spread."}, "known_errors": ["Against measurements on small molecules, ωB97M-V missed three of our five marks. Its reaction enthalpies are off by 7 kJ/mol on average (8%) in 27 cases with no transition metal, which passed, and by 20 (24%) in 14 with one, which missed. Its 16 rates of abstraction are off threefold on average, which passed. Its 12 other rates are off twentyfold, and their changes between like cases by 106%, which missed. The worst are its only two of transition metals: Ti(NMe2)4 with NH3 is ten million times too slow, for no known reason, and Fe(CO)4 with H2, which changes spin, 20,000 times too fast. Its 20 activation energies are off by 7 kJ/mol (42%), which missed. In that order CCSD(T), which lacks that Ti case, is off by 6%, 16%, elevenfold, eightfold and 21%. Four more cases have no calculated rate. Nearly all the rates are of silanes and germanes, and none is of Mo, W, Ru, Rh or Ir, nor of an exchange between centres, a silylation, an addition to an oxo or a transfer of O.", "In 47 random cases with a rate, most of them small, a separate search from other random starts gave one over ten times higher in 1 (2%), by 300,000 times, and over ten times lower in 2.", "DFT refines only the potential's lowest saddle for a stage, unless that fails. "], "molecules": {"IrCl(CO)3": {"spin": "singlet", "charges_e": ["Ir -0.00"], "dipole_D": 2.78, "symmetry_number": 2}, "CH3OH": {"spin": "singlet", "reacting_bonds": ["O–H 0.96 Å, order 0.98"], "charges_e": ["O -0.26"], "dipole_D": 1.78, "symmetry_number": 1}, "IrH(CH3O)Cl(CO)3": {"search": "This form is from a further search, which started from a minimum that was met in seeking a path to it. It's 4 kJ/mol under the first search's in ωB97M-V, from which the path was sought.", "spin": "singlet", "reacting_bonds": ["Ir–O 2.01 Å, order 0.68", "Ir–H 1.59 Å, order 0.84"], "charges_e": ["Ir +0.20"], "dipole_D": 4.43, "symmetry_number": 1}}, "the_parted_bond_in_the_product": "O–H 2.58 Å, order 0.00", "reaction_enthalpy_at_298_K_kJ_mol": {"ωB97M-V": 48.7, "PW6B95-D3(BJ)": 64.1, "PBE0-D3(BJ)": 57.7, "r²SCAN-D4": 39.7, "CCSD(T)": 48.3, "range": "24.4 kJ/mol, 47% of their mean size", "signs": "agree"}, "of_which_zero_point_kJ_mol": 0.4, "reaction_entropy_at_298_K_J_mol_K": -166.0, "ωB97M-V_reaction_free_energy_at_1_bar_kJ_mol": {"100 °C": 110.9, "200 °C": 127.7, "300 °C": 144.3, "400 °C": 160.8}, "paths": [{"whole_spin": "singlet", "tries": 280, "path": "The lowest found. A lower one may exist.", "stages": [{"saddle_between": "the reactants' complex and the product, by descents in DFT", "imaginary_mode_cm-1": "1397i", "enthalpy_over_the_free_reactants_at_298_K_kJ_mol": {"ωB97M-V": 164.2, "PW6B95-D3(BJ)": 175.0, "PBE0-D3(BJ)": 167.5, "r²SCAN-D4": 148.3, "CCSD(T)": 161.3, "range": "26.7 kJ/mol, 16% of their mean size", "signs": "agree"}, "of_which_zero_point_kJ_mol": -8.9, "entropy_at_298_K_J_mol_K": -153.9, "parting": ["O–H 1.38 Å, order 0.35"], "forming": ["Ir–O 2.10 Å, order 0.48", "Ir–H 1.66 Å, order 0.56"], "charge_on_the_first_reactants_atoms_e": 0.08, "structure_Å": "Ir 0.00 0.00 0.00; C 1.81 -0.17 0.49; O 2.90 -0.30 0.79; C -0.33 2.19 0.00; O -0.63 3.27 -0.05; C 0.34 -0.31 -1.83; O 0.50 -0.55 -2.93; Cl -2.29 -0.09 -0.60; C -1.71 -0.31 2.52; H -2.47 -0.90 2.00; H -2.00 0.75 2.45; H -1.68 -0.61 3.58; O -0.41 -0.51 2.00; H -0.27 -1.36 0.91"}]}], "rates": {"°C": [100, 200, 300, 400], "log10_rate_constant_cm3_per_molecule_and_s": {"ωB97M-V": [-36.8, -32.1, -28.9, -26.6], "PW6B95-D3(BJ)": [-38.3, -33.3, -29.9, -27.5], "PBE0-D3(BJ)": [-37.3, -32.5, -29.2, -26.9], "r²SCAN-D4": [-34.6, -30.3, -27.5, -25.4], "CCSD(T)": [-36.4, -31.8, -28.7, -26.4], "range": [3.7, 3.0, 2.4, 2.1]}, "ωB97M-V_log10_chance_per_collision": [-27.4, -22.8, -19.6, -17.4], "ωB97M-V_limited_at_300_°C_by": "a saddle", "ωB97M-V_tunnelling_factor_at_the_highest_saddle": [4.9, 2.4, 1.8, 1.5]}, "doubts": ["A single product has to lose its energy in collisions, so at a reactor's low pressure the rate can be far lower, or the product may fall apart in another way."], "run_times": ["search over shapes, conformers and spins, with the learned potential OrbMol-v2, 3 runs (6 to 14 atoms): 12 to 92 s each on 4 vCPUs (AMD EPYC).", "ωB97X-D3(BJ) relaxations and vibrations, and single points in four functionals, in PySCF, 2 runs (8 to 14 atoms): 959 to 3,676 s each on 16 vCPUs (AMD EPYC, Intel Xeon).", "ωB97X-D3(BJ) relaxations and vibrations, and single points in four functionals, in PySCF (6 atoms): 31 s on 4 vCPUs (AMD EPYC).", "ωB97X-D3(BJ) relaxations and vibrations, and single points in four functionals, in PySCF (14 atoms): 4,374 s on 8 vCPUs (AMD EPYC).", "search for a reaction's path, with the learned potential OrbMol-v2, 3 runs (14 atoms): 345 to 539 s each on 16 vCPUs (AMD EPYC, Intel Xeon).", "ωB97X-D3(BJ) saddle search and vibrations, and single points in four functionals, in PySCF (14 atoms): 2,890 s on 8 vCPUs (AMD EPYC).", "CCSD(T) in a triple-zeta basis, and MP2 in that and a quadruple-zeta one, in PySCF, 2 runs (14 atoms): 3,505 to 4,134 s each on 32 vCPUs (AMD EPYC).", "CCSD(T) in a triple-zeta basis, and MP2 in that and a quadruple-zeta one, in PySCF (8 atoms): 1,254 s on 16 vCPUs (AMD EPYC).", "CCSD(T) in a triple-zeta basis, and MP2 in that and a quadruple-zeta one, in PySCF (6 atoms): 21 s on 4 vCPUs (AMD EPYC)."]}